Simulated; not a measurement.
{"material": "I4mm BaSrTi₂O₆(110) [perovskite (100)] on P-3m1 BaMg₂Sb₂(0001)", "family": "junctions of semiconductors and insulators", "design": {"substrate": "BaMg2Sb2", "film": "BaSrTi2O6", "fit": 1}, "method": "One abrupt interface between two stoichiometric slabs in vacuum, at 0 K, with the film strained to the substrate. Indices are on the axes of each space group's standard setting. Each crystal was relaxed beforehand in r²SCAN+rVV10 in VASP. The learned potential PET-MAD ranked its faces and endings, and with D3 chose the arrangement, and but for magnetic metals and some other magnets set the film's thinning and inner displacements and each slab's far face, which DFT holds as they are. r²SCAN+rVV10 in our DFT code (PAW, 480 eV, dipole correction) relaxed up to 6 Å on each side of the interface, and the same atoms of each slab alone, for up to three pairs of endings. The values are those of the pair with the highest work of separation less the cost of its two cuts, which is the potential's less what the bare slabs gain in DFT. Band edges are those of the unstrained bulk crystals in HSE06, plus any spin–orbit shift from r²SCAN in VASP, lined up by the atoms' potentials in each slab's middle, and followed to the interface along any field there.", "check_against_measurements": {"summary": "The valence offsets were compared with published measurements on 103 pairs, whatever face was measured, and the conduction offsets on 40, many of them derived from measured gaps. They were 0.91 and 0.93 eV off (root mean square). Half of the valence offsets were within 0.38 eV, but 19 missed by over 1 eV, and the worst by 3.9 eV. Sorted afterwards, those with a face that is said to be made neutral by a partly filled plane, or with a warning of a field, did no better than predicting no change, and those with a gap of over 6 eV were about 1.2 eV off. The work and the dipole are unchecked. About a fifth of the library was added after this comparison: most of its magnets, ordered alloys and semimetals, every crystal of over 24 atoms, and those with Pr, Nd or a noble gas.", "properties": {"valence offset": {"bar": "missed, with a mean error in a change of 0.92 eV, against a bar of 0.35 and 1.76 for predicting no change", "least_change_taken_as_resolved": "0.95 eV"}, "conduction offset": {"bar": "missed, with a mean error in a change of 0.70 eV, against a bar of 0.35 and 1.42 for predicting no change", "least_change_taken_as_resolved": "0.95 eV"}}}, "known_limit": "Our DFT code often warns that a k-mesh, which is shifted off Γ, lacks the crystal's symmetry. For 107 bulk crystals with that warning, the HSE06 gaps were within 0.1 eV of VASP's. Its effect on the slabs is untested.", "warnings": ["BaSrTi₂O₆ is a small ordered cell, which stands for a crystal whose mixed atoms are usually disordered. Its gap and band edges may differ from a random one's by a few tenths of an eV.", "Nothing tests how far the two crystals would react in time, or whether this interface could be grown. Other faces, endings or oxygen contents can give very different values."], "caution": "Some of these results are doubtful; see the notes after them.", "substrate": {"formula": "BaMg2Sb2", "space_group": "P-3m1", "lattice_lengths_A": [4.776, 4.776, 8.149], "face": "(0001)", "cells_in_the_ending": 1, "outer_planes_before_relaxing": "Mg, Sb at 0.9 Å", "on_the_relaxed_bare_face": "each element's outermost atom lies at a depth of 0.0 Å for Mg, 0.5 Å for Sb and 2.8 Å for Ba", "hse06_gap_eV": 1.17, "r2scan_rvv10_gap_without_spin_orbit_coupling_eV": 1.16, "spin_orbit_coupling_included": true, "bare_ionisation_energy_eV": 4.18, "bare_electron_affinity_eV": 3.01}, "film": {"formula": "BaSrTi2O6", "space_group": "I4mm", "lattice_lengths_A": [5.577, 5.577, 7.928], "face": "(110)", "cells_in_the_ending": 1, "outer_planes_before_relaxing": "Ti₂O₄, BaSrO₂ at 2.0 Å", "on_the_relaxed_bare_face": "each element's outermost atom lies at a depth of 0.0 Å for O, 0.1 Å for Ti, 1.8 Å for Sr and 1.9 Å for Ba", "note": "The lattice lengths are the unstrained crystal's, and the bare levels the strained film's.", "hse06_gap_eV": 3.31, "r2scan_rvv10_gap_without_spin_orbit_coupling_eV": 2.23, "spin_orbit_coupling_included": true, "bare_ionisation_energy_eV": 7.23, "bare_electron_affinity_eV": 3.92}, "fit": "3 cells of BaSrTi₂O₆(110) on 5 of BaMg₂Sb₂(0001), with [001] along [1-100], in 98.8 Å² and 225 atoms; the film is strained by +4.3% and +0.9% in the plane and −1.4% along its normal", "values": {"valence_offset_eV": -3.3, "conduction_offset_eV": -1.16, "work_of_separation_J_per_m2": 1.31, "shortest_distance_across_A": 2.04, "interface_dipole_eV": -0.26, "alignment": "staggered (type II), with the lower conduction edge in BaSrTi₂O₆ and the higher valence edge in BaMg₂Sb₂"}, "standard_errors": {"valence_offset_eV": 0.2, "conduction_offset_eV": 0.2, "interface_dipole_eV": 0.2}, "definitions": {"valence_offset_eV": "The film's valence edge less the substrate's.", "conduction_offset_eV": "The film's conduction edge less the substrate's.", "work_of_separation_J_per_m2": "The energy to part the interface into two relaxed slabs, with the film still strained.", "shortest_distance_across_A": "The shortest distance between an atom of the substrate and one of the film.", "interface_dipole_eV": "How far joining raises the film's levels against the substrate's, from where a common vacuum level puts them.", "standard_errors": "Rough allowances for tied endings, a field in a slab, charge in r²SCAN's bands or a semimetal's gap on the k-mesh. They aren't statistical, and leave out the method's own error."}, "search": ["the learned potential PET-MAD, with D3's dispersion, relaxed 32 placings of 2 pairs of endings, and has a work of separation of 1.38 J/m² for this one", "BaMg₂Sb₂ ends, before relaxing and in one cell of its face, in Mg, Sb at 0.9 Å", "BaSrTi₂O₆ ends, before relaxing and in one cell of its face, in Ti₂O₄, BaSrO₂ at 2.0 Å", "BaSrTi₂O₆'s indices are on its ordered cell's axes, and its (110) is the (100) face of its parent perovskite"], "other_endings": ["in the same DFT with BaSrTi₂O₆ ending in BaSrO₂, Ti₂O₄ at 2.0 Å, which ranks 0.23 J/m² behind: valence offset −3.06 eV, conduction offset −0.92 eV, dipole −2.94 eV and work of separation 1.07 J/m², with a bare ionisation energy of 4.30 eV for BaSrTi₂O₆ and O–Mg nearest across (its joined cell's furthest atom, of Mg, moved 1.99 Å; less sure, for charge in r²SCAN's own bands and a rearranged joined cell)"], "bonding": "shortest distance across 2.04 Å (O–Mg, the film's atom first); contacts within 1.17 times their covalent radii and 0.7 Å of both atoms' shortest: O–Mg 9.1 per nm² at 2.04–2.24 Å, Ti–Sb 5.1 per nm² at 2.88–3.35 Å", "structure": {"cell_A": [[0.0, 8.272, 0.0], [-11.94, -4.136, 0.0], [0.0, 0.0, 56.0]], "symbols": "Mg Sb Ba Sb Mg Mg Sb Ba Sb Mg Mg Sb Ba Sb Mg Mg Sb Ba Sb Mg Mg Sb Ba Sb Mg Mg Sb Ba Sb Mg Mg Sb Ba Sb Mg Mg Sb Ba Sb Mg Mg Sb Ba Sb Mg Mg Sb Ba Sb Mg Mg Sb Ba Sb Mg Mg Sb Ba Sb Mg Mg Sb Ba Sb Mg Mg Sb Ba Sb Mg Mg Sb Ba Sb Mg Ba Sr O O O Ti Ti O O O Ba Sr O O O Ti Ti O O O Ba Sr O O O Ti Ti O O O Ba Sr O O O Ti Ti O O O Ba Sr O O O Ti Ti O O O Ba Sr O O O Ti Ti O O O Ba Sr O O O Ti Ti O O O Ba Sr O O O Ti Ti O O O Ba Sr O O O Ti Ti O O O Ba Sr O O O Ti Ti O O O Ba Sr O O O Ti Ti O O O Ba Sr O O O Ti Ti O O O Ba Sr O O O Ti Ti O O O Ba Sr O O O Ti Ti O O O Ba Sr O O O Ti Ti O O O", "substrate_atoms": 75, "positions_from_the_learned_potential_A": [[-7.17, 1.38, 7.22], [-9.55, 2.76, 7.75], [-9.55, 0.0, 10.06], [-7.16, 1.38, 12.24], [-9.55, 2.76, 13.12], [-7.16, 1.38, 15.13], [-9.55, 2.76, 16.01], [-9.55, -0.0, 18.2], [-7.16, 1.38, 20.39], [-9.55, 2.76, 21.26], [-7.16, 1.38, 23.28], [-9.55, 2.76, 24.16], [-9.54, -0.0, 26.41], [-7.26, 1.34, 28.64], [-9.82, 2.73, 29.71], [-2.39, 1.38, 7.22], [-4.78, 2.76, 7.75], [-4.77, 0.0, 10.06], [-2.39, 1.38, 12.24], [-4.78, 2.76, 13.12], [-2.39, 1.38, 15.13], [-4.78, 2.76, 16.01], [-4.78, -0.0, 18.2], [-2.39, 1.38, 20.39], [-4.78, 2.76, 21.26], [-2.39, 1.38, 23.28], [-4.78, 2.76, 24.16], [-4.8, 0.03, 26.42], [-2.37, 1.32, 28.52], [-4.77, 2.89, 29.2], [-4.78, 5.52, 7.22], [-7.17, -1.38, 7.75], [-7.16, 4.14, 10.06], [-4.78, 5.51, 12.24], [-7.16, -1.38, 13.12], [-4.78, 5.51, 15.13], [-7.16, -1.38, 16.01], [-7.16, 4.14, 18.2], [-4.78, 5.51, 20.39], [-7.16, -1.38, 21.26], [-4.78, 5.51, 23.28], [-7.16, -1.38, 24.16], [-7.18, 4.11, 26.41], [-4.69, 5.57, 28.4], [-6.96, -1.44, 29.75], [-9.56, -2.76, 7.22], [-0.0, 2.76, 7.75], [-11.94, -4.13, 10.06], [-9.55, -2.76, 12.24], [0.0, 2.76, 13.12], [-9.55, -2.76, 15.13], [0.0, 2.76, 16.01], [0.0, 0.0, 18.2], [-9.55, -2.76, 20.39], [0.0, 2.76, 21.26], [-9.55, -2.76, 23.28], [0.0, 2.76, 24.16], [-11.93, -4.12, 26.39], [-9.46, -2.79, 28.54], [-11.87, -1.25, 29.22], [-0.0, 5.52, 7.22], [-2.39, 6.89, 7.75], [-2.39, 4.14, 10.06], [0.0, 5.51, 12.24], [-2.39, 6.89, 13.12], [0.0, 5.51, 15.13], [-2.39, 6.89, 16.01], [-2.39, 4.14, 18.2], [0.0, 5.51, 20.39], [-2.39, 6.89, 21.26], [0.0, 5.51, 23.28], [-2.39, 6.89, 24.16], [-2.39, 4.11, 26.33], [-0.14, 5.58, 28.44], [-2.5, 6.97, 29.92], [-6.52, 3.01, 48.77], [-6.52, -1.22, 48.5], [-4.39, 1.15, 48.78], [-8.58, 1.15, 48.78], [-6.48, 5.19, 46.82], [-8.52, 5.04, 46.92], [-4.55, 5.04, 46.92], [-8.46, 3.18, 46.9], [-4.54, 3.18, 46.9], [-6.49, 1.02, 46.95], [-6.52, -1.09, 44.9], [-6.53, 2.95, 44.91], [-8.41, 1.13, 44.92], [-4.54, 1.13, 44.93], [-6.47, 1.08, 43.0], [-4.58, 5.05, 43.0], [-8.56, 5.05, 43.0], [-4.5, 3.21, 43.0], [-8.48, 3.22, 43.0], [-6.47, 5.22, 43.0], [-6.53, 3.05, 41.06], [-6.54, -1.16, 41.06], [-4.46, 1.12, 41.06], [-8.49, 1.11, 41.06], [-6.47, 5.22, 39.11], [-8.56, 5.05, 39.11], [-4.58, 5.05, 39.11], [-8.48, 3.21, 39.11], [-4.5, 3.22, 39.12], [-6.47, 1.08, 39.11], [-6.53, -1.08, 37.17], [-6.54, 2.97, 37.17], [-8.44, 1.12, 37.17], [-4.51, 1.11, 37.17], [-6.47, 1.1, 35.23], [-4.59, 5.05, 35.25], [-8.58, 5.05, 35.24], [-4.51, 3.23, 35.22], [-8.5, 3.22, 35.2], [-6.45, 5.21, 35.22], [-6.56, 3.09, 33.22], [-6.56, -1.17, 33.31], [-4.43, 1.13, 33.35], [-8.48, 1.09, 33.28], [-6.44, 5.48, 31.27], [-8.79, 5.09, 31.41], [-4.65, 5.09, 31.29], [-8.55, 3.3, 31.32], [-4.62, 3.22, 31.2], [-6.36, 0.86, 31.61], [-10.5, -1.12, 48.77], [-10.5, 2.91, 48.5], [-8.37, 5.29, 48.78], [-0.62, 1.15, 48.78], [-10.46, 1.05, 46.82], [-0.56, 5.04, 46.92], [-8.53, 0.9, 46.92], [-0.5, 3.18, 46.9], [-8.52, -0.95, 46.9], [-10.47, -3.12, 46.95], [-10.5, 3.05, 44.9], [-10.51, -1.18, 44.91], [-0.45, 1.13, 44.92], [-8.52, 5.26, 44.93], [-10.45, -3.06, 43.0], [-8.56, 0.91, 43.0], [-0.6, 5.05, 43.0], [-8.48, -0.92, 43.0], [-0.52, 3.22, 43.0], [-10.45, 1.08, 43.0], [-10.51, -1.08, 41.06], [-10.52, 2.97, 41.06], [-8.44, 5.26, 41.06], [-0.53, 1.11, 41.06], [-10.45, 1.08, 39.11], [-0.6, 5.05, 39.11], [-8.56, 0.91, 39.11], [-0.52, 3.21, 39.11], [-8.48, -0.92, 39.12], [-10.45, -3.05, 39.11], [-10.51, 3.05, 37.17], [-10.52, -1.16, 37.17], [-0.48, 1.12, 37.17], [-8.49, 5.25, 37.17], [-10.45, -3.03, 35.23], [-8.54, 0.92, 35.25], [-0.56, 5.06, 35.26], [-8.49, -0.91, 35.23], [-0.52, 3.24, 35.23], [-10.46, 1.08, 35.22], [-10.53, -1.04, 33.27], [-10.52, 2.93, 33.23], [-8.42, 5.3, 33.29], [-0.57, 1.17, 33.35], [-10.24, 1.26, 31.2], [-0.62, 5.04, 31.27], [-8.42, 0.83, 31.39], [-0.41, 3.2, 31.17], [-8.41, -0.98, 31.31], [-10.58, -3.17, 31.58], [-2.54, 7.15, 48.77], [-2.54, 2.91, 48.5], [-0.42, 5.29, 48.78], [-4.6, 5.29, 48.78], [-2.5, 1.05, 46.82], [-4.54, 0.9, 46.92], [-0.57, 0.9, 46.92], [-4.48, -0.95, 46.9], [-0.56, 7.32, 46.9], [-2.51, 5.15, 46.95], [-2.54, 3.05, 44.9], [-2.56, 7.09, 44.91], [-4.43, 5.27, 44.92], [-0.56, 5.26, 44.93], [-2.49, 5.22, 43.0], [-0.6, 0.91, 43.0], [-4.58, 0.91, 43.0], [-0.52, 7.35, 43.0], [-4.5, -0.92, 43.0], [-2.49, 1.08, 43.0], [-2.55, 7.19, 41.06], [-2.56, 2.97, 41.06], [-0.48, 5.26, 41.06], [-4.51, 5.25, 41.06], [-2.49, 1.08, 39.11], [-4.58, 0.91, 39.11], [-0.6, 0.91, 39.11], [-4.5, -0.92, 39.11], [-0.52, 7.35, 39.12], [-2.49, 5.22, 39.11], [-2.55, 3.05, 37.17], [-2.56, 7.11, 37.17], [-4.46, 5.26, 37.17], [-0.53, 5.25, 37.17], [-2.47, 5.21, 35.2], [-0.61, 0.91, 35.27], [-4.58, 0.91, 35.28], [-0.52, 7.34, 35.21], [-4.53, -0.93, 35.23], [-2.49, 1.05, 35.28], [-2.54, 7.15, 33.35], [-2.61, 3.09, 33.31], [-0.43, 5.24, 33.18], [-4.49, 5.21, 33.22], [-2.53, 1.28, 31.62], [-4.52, 0.9, 31.52], [-0.74, 0.97, 31.49], [-4.21, -0.87, 31.25], [-0.78, 7.44, 31.27], [-2.44, 5.24, 31.22]], "relaxed_positions_A": [[-7.17, 1.38, 7.22], [-9.55, 2.76, 7.75], [-9.55, 0.0, 10.06], [-7.16, 1.38, 12.24], [-9.55, 2.76, 13.12], [-7.16, 1.38, 15.13], [-9.55, 2.76, 16.01], [-9.55, 0.0, 18.2], [-7.16, 1.38, 20.39], [-9.55, 2.76, 21.26], [-7.16, 1.38, 23.28], [-9.55, 2.76, 24.16], [-9.55, -0.0, 26.36], [-7.28, 1.34, 28.64], [-9.79, 2.72, 29.68], [-2.39, 1.38, 7.22], [-4.78, 2.76, 7.75], [-4.77, 0.0, 10.06], [-2.39, 1.38, 12.24], [-4.78, 2.76, 13.12], [-2.39, 1.38, 15.13], [-4.78, 2.76, 16.01], [-4.78, 0.0, 18.2], [-2.39, 1.38, 20.39], [-4.78, 2.76, 21.26], [-2.39, 1.38, 23.28], [-4.78, 2.76, 24.16], [-4.79, 0.01, 26.39], [-2.37, 1.34, 28.57], [-4.81, 2.88, 29.21], [-4.78, 5.52, 7.22], [-7.17, -1.38, 7.75], [-7.16, 4.14, 10.06], [-4.78, 5.51, 12.24], [-7.16, -1.38, 13.12], [-4.78, 5.51, 15.13], [-7.16, -1.38, 16.01], [-7.16, 4.14, 18.2], [-4.78, 5.51, 20.39], [-7.16, -1.38, 21.26], [-4.78, 5.51, 23.28], [-7.16, -1.38, 24.16], [-7.18, 4.12, 26.35], [-4.69, 5.55, 28.41], [-7.01, -1.46, 29.71], [-9.56, -2.76, 7.22], [-0.0, 2.76, 7.75], [-11.94, -4.13, 10.06], [-9.55, -2.76, 12.24], [0.0, 2.76, 13.12], [-9.55, -2.76, 15.13], [0.0, 2.76, 16.01], [0.0, 0.0, 18.2], [-9.55, -2.76, 20.39], [0.0, 2.76, 21.26], [-9.55, -2.76, 23.28], [0.0, 2.76, 24.16], [-11.94, -4.14, 26.37], [-9.45, -2.79, 28.54], [-11.84, -1.27, 29.24], [-0.0, 5.52, 7.22], [-2.39, 6.89, 7.75], [-2.39, 4.14, 10.06], [0.0, 5.51, 12.24], [-2.39, 6.89, 13.12], [0.0, 5.51, 15.13], [-2.39, 6.89, 16.01], [-2.39, 4.14, 18.2], [0.0, 5.51, 20.39], [-2.39, 6.89, 21.26], [0.0, 5.51, 23.28], [-2.39, 6.89, 24.16], [-2.38, 4.12, 26.29], [-0.15, 5.56, 28.46], [-2.5, 6.94, 29.91], [-6.51, 3.03, 48.77], [-6.51, -1.21, 48.5], [-4.39, 1.17, 48.78], [-8.57, 1.17, 48.78], [-6.47, 5.21, 46.82], [-8.51, 5.06, 46.92], [-4.54, 5.05, 46.92], [-8.45, 3.2, 46.89], [-4.53, 3.2, 46.9], [-6.48, 1.03, 46.95], [-6.51, -1.07, 44.89], [-6.53, 2.97, 44.91], [-8.4, 1.15, 44.92], [-4.54, 1.14, 44.93], [-6.46, 1.1, 43.0], [-4.57, 5.06, 43.0], [-8.55, 5.06, 43.0], [-4.49, 3.23, 43.0], [-8.47, 3.23, 43.0], [-6.46, 5.23, 43.0], [-6.52, 3.07, 41.05], [-6.53, -1.14, 41.05], [-4.45, 1.14, 41.05], [-8.48, 1.13, 41.06], [-6.46, 5.23, 39.11], [-8.55, 5.06, 39.11], [-4.57, 5.06, 39.11], [-8.47, 3.23, 39.11], [-4.49, 3.23, 39.11], [-6.46, 1.1, 39.11], [-6.52, -1.07, 37.17], [-6.53, 2.99, 37.17], [-8.43, 1.14, 37.17], [-4.5, 1.13, 37.17], [-6.47, 1.11, 35.23], [-4.59, 5.06, 35.23], [-8.57, 5.06, 35.22], [-4.51, 3.23, 35.22], [-8.5, 3.23, 35.21], [-6.45, 5.22, 35.23], [-6.55, 3.1, 33.21], [-6.56, -1.16, 33.3], [-4.42, 1.16, 33.35], [-8.48, 1.11, 33.29], [-6.46, 5.49, 31.26], [-8.78, 5.08, 31.4], [-4.65, 5.11, 31.27], [-8.55, 3.3, 31.32], [-4.62, 3.24, 31.2], [-6.35, 0.87, 31.62], [-10.49, -1.1, 48.77], [-10.49, 2.93, 48.5], [-8.37, 5.3, 48.78], [-0.61, 1.17, 48.78], [-10.45, 1.07, 46.82], [-0.55, 5.06, 46.92], [-8.52, 0.92, 46.92], [-0.49, 3.2, 46.89], [-8.51, -0.94, 46.9], [-10.46, -3.1, 46.95], [-10.49, 3.06, 44.89], [-10.51, -1.17, 44.91], [-0.44, 1.15, 44.92], [-8.51, 5.28, 44.93], [-10.44, -3.04, 43.0], [-8.55, 0.93, 43.0], [-0.59, 5.06, 43.0], [-8.47, -0.9, 43.0], [-0.51, 3.23, 43.0], [-10.44, 1.1, 43.0], [-10.5, -1.07, 41.05], [-10.51, 2.99, 41.05], [-8.43, 5.27, 41.05], [-0.52, 1.13, 41.06], [-10.44, 1.1, 39.11], [-0.59, 5.06, 39.11], [-8.55, 0.93, 39.11], [-0.51, 3.23, 39.11], [-8.47, -0.9, 39.11], [-10.44, -3.04, 39.11], [-10.5, 3.07, 37.17], [-10.51, -1.14, 37.17], [-0.47, 1.14, 37.17], [-8.48, 5.27, 37.17], [-10.44, -3.02, 35.23], [-8.53, 0.93, 35.23], [-0.56, 5.07, 35.23], [-8.49, -0.9, 35.23], [-0.52, 3.25, 35.23], [-10.45, 1.1, 35.23], [-10.52, -1.03, 33.26], [-10.51, 2.95, 33.23], [-8.41, 5.31, 33.3], [-0.55, 1.18, 33.35], [-10.25, 1.27, 31.2], [-0.61, 5.05, 31.26], [-8.43, 0.84, 31.38], [-0.42, 3.22, 31.19], [-8.42, -0.96, 31.32], [-10.57, -3.17, 31.59], [-2.53, 7.17, 48.77], [-2.53, 2.93, 48.5], [-0.41, 5.3, 48.78], [-4.59, 5.31, 48.78], [-2.5, 1.07, 46.82], [-4.53, 0.92, 46.92], [-0.56, 0.92, 46.92], [-4.47, -0.94, 46.89], [-0.55, 7.34, 46.9], [-2.5, 5.17, 46.95], [-2.53, 3.06, 44.89], [-2.55, 7.1, 44.91], [-4.42, 5.28, 44.92], [-0.56, 5.28, 44.93], [-2.48, 5.23, 43.0], [-0.59, 0.93, 43.0], [-4.57, 0.93, 43.0], [-0.51, 7.37, 43.0], [-4.49, -0.9, 43.0], [-2.48, 1.1, 43.0], [-2.54, 7.21, 41.05], [-2.55, 2.99, 41.05], [-0.47, 5.27, 41.05], [-4.5, 5.27, 41.06], [-2.48, 1.1, 39.11], [-4.57, 0.93, 39.11], [-0.59, 0.93, 39.11], [-4.49, -0.9, 39.11], [-0.51, 7.37, 39.11], [-2.48, 5.23, 39.11], [-2.54, 3.07, 37.17], [-2.55, 7.13, 37.17], [-4.45, 5.27, 37.17], [-0.52, 5.27, 37.17], [-2.47, 5.22, 35.21], [-0.6, 0.92, 35.25], [-4.57, 0.92, 35.26], [-0.51, 7.36, 35.22], [-4.53, -0.91, 35.23], [-2.49, 1.06, 35.28], [-2.54, 7.16, 33.35], [-2.6, 3.11, 33.29], [-0.42, 5.25, 33.2], [-4.5, 5.23, 33.23], [-2.52, 1.26, 31.66], [-4.52, 0.9, 31.51], [-0.75, 0.96, 31.48], [-4.21, -0.87, 31.26], [-0.79, 7.43, 31.28], [-2.44, 5.25, 31.23]], "largest_force_eV_per_A": 0.022}, "notes_on_the_results": {"warnings": ["In the slab of BaSrTi₂O₆, the elements' potentials have shifted from the bulk's by amounts that differ by 0.44 eV, and their mean places its edges.", "In r²SCAN's narrower gaps the two crystals' bands overlap, so charge that passes between them may make the offsets too small."]}, "run_times": ["structure search with the learned potential PET-MAD and D3 (225 atoms): 506 s on 16 vCPUs (AMD EPYC).", "r²SCAN+rVV10 potentials and edges of a bulk crystal in our DFT code, 2 runs (5 to 10 atoms): 6 to 10 s each on 16 vCPUs (AMD EPYC).", "HSE06 band edges of a bulk crystal in our DFT code, 2 runs (5 to 10 atoms): 8 to 11 s each on 16 vCPUs (AMD EPYC).", "r²SCAN+rVV10 relaxation of a slab in our DFT code, 5 runs (75 to 225 atoms): 47 to 877 s each on 16 vCPUs (AMD EPYC, Intel Xeon).", "r²SCAN+rVV10 single point of a slab in our DFT code, 5 runs (75 to 225 atoms): 108 to 645 s each on 16 vCPUs (AMD EPYC, Intel Xeon)."]}